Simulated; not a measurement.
{"formula": "CsCm(SeO4)2", "space_group": "P-3", "property": "magnetic ordering temperature, exchange couplings and magnons", "method": {"name": "r²SCAN fit to collinear orders' energies, with a classical Monte Carlo", "program": "The DFT code and UppASD 6.0.2", "known_error": "Our tests had too few crystals with such spins to give its error."}, "notes": ["These values belong to the calculated collinear order, which may well not be the real one, and another order would have others.", "The couplings are from the energies of collinear orders, with the relaxed crystal held. 6 runs were made, in cells of up to 24 atoms. The k-meshes have 24 to 32 points.", "The Curie–Weiss temperature is much rougher than an ordering temperature, and can have the wrong sign where couplings compete.", "With the same couplings, quantum spins S would have mean-field and Curie–Weiss temperatures (S + 1)/S times as large as these classical ones.", "The remaining notes are on the crystal's structure and ground state.", "Nearly all the compounds of Cm from which the hull is built are copies of like elements' compounds, so a missing competing phase is likelier than usual.", "The gap in r²SCAN is typically 20 to 30% too narrow, by our tests.", "With spin–orbit coupling a gap in r²SCAN is usually too narrow, so it needn't be nearer the real one than the gap without.", "r²SCAN can choose the wrong magnetic order, or give one to a crystal that really has none."], "caution": "Some of these results are doubtful; see the notes after them.", "values": {"neel_temperature_K": null}, "structure": {"cell": {"a": 5.518, "c": 9.03}, "sites": [["Cs", "1a", 0, 0, 0], ["Cm", "1b", 0, 0, 0.5], ["Se", "2d", "1/3", "2/3", 0.2752], ["O", "2d", "1/3", "2/3", 0.0962], ["O", "6g", 0.0809, 0.365, 0.3401]], "relaxed_in": "r²SCAN", "starting_structure": "a guess, made by putting other elements into another crystal's structure, with its cell estimated from like compounds, by learned potentials and a fit to DFT's volumes"}, "ground_state": {"method": "r²SCAN", "program": "dft", "energy_above_hull_meV_per_atom": 0, "magnetic_order": "antiferromagnetic", "kind_of_order_is_decided_in_this_method": false}, "notes_on_the_results": {"notes": ["Because of the f moments of Cm, none of the figures below is given as a value.", "They are fitted to E = −Σ J e·e over pairs of unit vectors, so a positive J favours parallel spins. There are 2 couplings, out to 9.0 Å, which take in those of longer bonds. Of the couplings, 1 is too small to tell from none, and taken as none. The fit misses the energies by 0.00 meV per spin, where those energies span 0.50 meV per spin. The spins are Cm 7.0 μB, by the orders' net moments. Spin–orbit coupling is left out, and the functional describes the f moments of Cm badly, so what follows may be far from the truth.", "The chief couplings in meV, each with the first atom's number of such neighbours and how their spins lie: Cm–Cm −0.12 (6 at 5.52 Å, 67% opposed).", "All of one atom's couplings add up to: Cm +0.25 meV. In such a sum each counts as positive where it favours this order. In the model, parallel spins lie 0.50 meV per spin above this order, with the structure held.", "Cooled in UppASD, the model ends in a spiral or canted state, 0.06 meV per spin below this order. That gain is 33.3% of the cooled state's energy. In that state the Cm–Cm pairs at 5.52 Å that are parallel in this order have a mean cosine of −0.50, and the Cm–Cm pairs at 5.52 Å that are opposed in this order have a mean cosine of −0.50.", "In a classical Monte Carlo (UppASD) the cooled state orders at 0.44 K, against 1.4 K in mean field. That state isn't the collinear order that was calculated. In one direction its order has next to no stiffness, since its layers or chains are hardly coupled or since couplings cancel, and a lone layer or chain of such spins never quite orders. So the Monte Carlo's figure is only an estimate: the temperature at which the order spreads across the finite sample that was simulated, or across one of its layers. Whether and where the real crystal orders would depend on its anisotropy and on quantum fluctuations, which are left out. The Curie–Weiss temperature is −2.9 K for these classical spins.", "The remaining notes are on the crystal's structure and ground state.", "The magnetic order is undecided, since the lowest states are too close to rank with confidence.", "The gap depends on the order: in r²SCAN and on the same k-points, another state, with a net moment of 7.0 μB per formula unit, has a gap that is 0.13 eV narrower."]}, "run_times": {"this_property": ["r²SCAN single point, 6 runs (24 atoms, spin-polarised): from 19 s (32 k-points) to 46 s (24 k-points) on 16 vCPUs (Intel Xeon), summing to 3.4 min.", "UppASD, classical Heisenberg Monte Carlo temperature scan with the model's ground state (2 spins and 6 couplings per cell, supercells of some thousands of spins): 45 s on 16 vCPUs (Intel Xeon).", "Together these used 66 vCPU-minutes."]}}